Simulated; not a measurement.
{"property": "local vibrational modes of a defect", "host": "wurtzite BeO", "formula": "BeO", "defect": "an interstitial H", "symbol": "H_i", "charge": "+1", "space_group_of_the_host": "P6_3mc", "series": ["Local modes of an interstitial atom in wurtzite BeO", "Local modes of H_i in wurtzite BeO, by charge", "Local modes of H_i(+1) across hosts"], "method": "Every value is calculated by DFT, and not measured, in the plane-wave PAW program VASP 6.6.1, and is in the meta-GGA r²SCAN unless it's under another method's name. The cell has 104 sites, on the lattice of r²SCAN in our DFT code, with one mean-value k-point, a cutoff of 500 eV and the PAW files Be, H_GW and O_GW_new. Its charge has a uniform background, and its forces no correction for that. Each run began with a rough one in PBEsol, from neutral atoms, whose mismatch in charge can set off a BRMIX warning there. The form and spin that it starts from were the lowest at this charge in HSE06, in a search of many sites, shapes and spins in our DFT code, on an earlier build, in which this charge is stable for some Fermi levels. That leaves out states whose carrier spreads into the host's bands. Such a search misses a lower form in about 4% of cases. r²SCAN relaxed that start, and moved the light atom (H#1) by ±0.02 Å along three axes. The other force constants began as the perfect supercell's in r²SCAN, with guessed springs for new bonds. Those that a local mode needs were then calculated, by further moves along it, until at least 95% of it lay along calculated moves. That analysis is by our own code. To compare methods, the screened hybrid HSE06 and the GGAs PBEsol and RPBE were each set to relax the defect in that cell, and to move it there along the highest of those modes, up to three (only the highest of a degenerate set), allowing for a small change in their shape. All keep that one lattice. Each method's own would change its values. A stretch's anharmonic levels solve Schrödinger's equation on r²SCAN's curve along that mode alone. That leaves out its coupling to bends, rotation and the neighbours' own motion, which matters most for H between two atoms or in a strong hydrogen bond. There is no dispersion term, spin–orbit coupling, temperature or zero-point expansion of the lattice.", "lab_check": "For modes of H, r²SCAN passed a check against 43 measured lines, mostly stretches, in Si, Ge, III–V and II–VI compounds and oxides. Taking the anharmonic fundamental where one is given, it was 3.3% off on average and 12% at worst, and its changes between defects in one host were 15% off, with the right sign in all 61 that were over 3%. Ten of those stretches have only a harmonic value, which was 5% too high on average. With the same anharmonic shifts, HSE06 was about 4% off (mostly too high), PBEsol 6% (mostly too low) and RPBE 3%. Over both H and heavier atoms, 45 isotope shifts were 4.6% off. Most of the measured lines were read in abstracts, reviews and tables, and no mode in a gap of the host's bands was among them.", "known_error": "In 95 defects in oxides, nitrides and other crystals with wide gaps, a cell of about twice this size changed local modes by 0.5% on average and 2.6% at most, but for one that relaxed otherwise. A 2×2×2 k-mesh changed those of about 120 defects by 0.2% on average and 3% at most. Harder PAW files at 950 eV changed 115 defects' modes by 0.5% on average and 7% at most. Moving every atom changed three defects' by at most 0.2%. A mode near a band's edge can count as local in one cell and not in another, and one can be missed if it's weakly localised, above all in a gap, or if it lies mostly on a displaced neighbour. Under 1,000 cm⁻¹ HSE06's values, which come from its forces, are now and then rough. ", "definitions": "A local mode here lies outside the perfect crystal's phonon bands (over 1% above their top, or in a gap and 2.5% clear of them), and has at least 30% of its kinetic energy on the light atoms and their neighbours. The defect's other atoms may have modes of their own, which are given apart, and only where they were calculated and lie over 2% above the bands. The point group is that of the atoms within about 3 Å of the defect, to 0.05 Å. Modes that it makes degenerate are given as one, at their mean, since the cell's shape and its k-points can split them, and can lower the point group too. Wavenumbers are harmonic unless they're called anharmonic, and are for each element's commonest isotope. Whether a mode shows in infrared absorption or Raman scattering isn't calculated. A light atom's force constants and own wavenumbers are with every other atom held, along its three principal axes, and aren't lines of a spectrum. Its quartiles are those of the wavenumbers among which its kinetic energy along that axis is shared once all atoms move. Inside the host's bands these are rough, since they rest mostly on the perfect crystal's force constants, and are no sharp lines. A small v is a vacancy.", "structure_in_r²SCAN": {"shape": "One H lies between the sites, with 1 O at 0.96 Å. Of the host's other atoms, these have drawn together: Be–Be from 2.68 to 2.16 Å, O–Be from 2.72 to 1.73 Å, Be–Be from 2.68 to 2.16 Å and Be–Be from 2.68 to 2.16 Å. Of the host's other atoms, these have drawn apart: Be–O from 1.65 to 2.73 Å.", "point_group": "C3v", "atoms_Å": {"H#1": "0.000 0.000 0.000", "O#2": "-0.007 -0.005 0.957", "Be#3": "-0.008 -0.005 -1.772", "O#4": "1.343 0.775 -1.470"}, "largest_force_left_eV/Å": 0.008}, "electrons_in_r²SCAN": {"net_spin_μB": 0, "least_gap_within_one_spin_at_the_k_point_eV": 8.82, "energies_of_other_net_spins_above_it_unrelaxed_eV": {"2 μB": 8.86}}, "top_of_the_host's_phonon_bands_in_r²SCAN": "1090 cm⁻¹, from the force constants of a perfect cell of 224 sites. Those lack the long-range field of the longest longitudinal optical waves, which may lie higher, or in a gap. Without that field a gap among the optical bands can also close, and a mode in it then isn't listed.", "local_modes": [{"r²SCAN_wavenumber_cm⁻¹": 3873, "degeneracy": 1, "lies": "255% above the host's phonon bands", "motion": "It mainly stretches O#2–H#1.", "shares_of_its_kinetic_energy": {"H#1": 0.95, "O#2": 0.05}, "moves_for_a_longest_of_1": {"H#1": "0.01 0.00 -1.00", "O#2": "0.00 0.00 0.06"}, "changes_of_bonds_with_those_moves": {"H#1–O#2": 1.06}, "direction_of_H#1's_move": "0° from the c axis", "isotopes_in_r²SCAN": [{"change": "D in place of H at H#1", "wavenumber_cm⁻¹": 2810, "shift_cm⁻¹": -1063.1, "ratio_of_H's_to_D's": 1.378}, {"change": "¹⁸O in place of ¹⁶O at O#2", "wavenumber_cm⁻¹": 3862, "shift_cm⁻¹": -10.9}], "anharmonic_in_r²SCAN": {"fundamental_cm⁻¹": 3736, "change_from_the_harmonic_%": -3.5, "first_overtone_cm⁻¹": 7338, "fundamental_with_D_cm⁻¹": 2738, "ratio_of_H's_to_D's": 1.365, "change_in_O#2–H#1_in_Å_and_energy_in_eV": ["-0.244 2.984", "-0.122 0.522", "0.000 0.000", "0.122 0.300", "0.244 0.951", "0.366 1.745"]}, "by_method_cm⁻¹": {"r²SCAN": 3873, "HSE06": 3935, "PBEsol": 3682, "RPBE": 3769}, "methods'_range_as_%_of_their_mean": 6.6}], "light_atoms_in_r²SCAN": [{"atom": "H#1", "neighbours_Å": {"O#2": 0.957}, "nearest_N_O_or_F_that_it_faces": "O#4, at 2.14 Å from it and 2.88 Å from O#2, with an angle of 134° at the H", "principal_axes": [{"axis": "-0.01 0.00 1.00", "force_constant_eV/Å²": 52.8, "own_wavenumber_cm⁻¹": 3775, "quartiles_cm⁻¹": [3870, 3870, 3870]}, {"axis": "0.21 0.98 0.01", "force_constant_eV/Å²": 1.27, "own_wavenumber_cm⁻¹": 585, "quartiles_cm⁻¹": [170, 550, 720]}, {"axis": "0.98 -0.21 0.00", "force_constant_eV/Å²": 1.26, "own_wavenumber_cm⁻¹": 582, "quartiles_cm⁻¹": [160, 540, 720]}], "harmonic_zero_point_energy_saved_by_D_meV": 85}], "bonds_by_method_Å": {"H#1–O#2": {"r²SCAN": 0.957, "HSE06": 0.954, "PBEsol": 0.973, "RPBE": 0.964}, "H#1···O#4": {"r²SCAN": 2.137, "HSE06": 2.147, "PBEsol": 2.126, "RPBE": 2.131}}, "host_crystal": {"primitive_cell_Å": ["2.6907 0.0000 0.0000", "-1.3454 2.3303 0.0000", "0.0000 0.0000 4.3706"], "supercell_matrices": {"104 sites": [[-1, -4, 0], [-3, 1, 0], [-1, -2, -2]]}}, "run_times": ["r²SCAN relaxation, force constants and local modes, in VASP, in the small cell (105 atoms): 1,146 s on 16 vCPUs (AMD EPYC).", "HSE06 relaxation and displacements, in VASP, in the small cell (105 atoms): 1,198 s on 16 vCPUs (AMD EPYC).", "PBEsol relaxation and displacements, in VASP, in the small cell (105 atoms): 230 s on 16 vCPUs (AMD EPYC).", "RPBE relaxation and displacements, in VASP, in the small cell (105 atoms): 240 s on 16 vCPUs (AMD EPYC).", "r²SCAN single point at another spin, in VASP, in the small cell (105 atoms): 109 s on 16 vCPUs (AMD EPYC)."]}